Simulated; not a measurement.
{"formula": "BaNb5O13", "space_group": "Pbcm", "property": "orbital make-up of the electronic states", "method": {"name": "r²SCAN, with Löwdin's projections of the states", "program": "our DFT code", "known_error": "In our tests on 61 crystals, our DFT code and VASP agreed within 0.05 eV on a centre and 1 point on a share nine times in ten, but another choice of orbitals often changes a share by 10 to 60% of itself, and typically moves a centre by 0.1 eV, or by 0.3 for an early metal's d and 0.7 for a metal's p."}, "notes": ["Our DFT code projects the states on free atoms' orbitals, made orthogonal by Löwdin's method, and our own script averages over energy, so counts and shares are approximate.", "A shell's centre is the mean energy of the middle 80% of its filled states, over all its element's atoms, and its marks are the means around their 10% and 90% points. Its count includes its share of the bonds, so a formally empty shell has one too.", "What a shell has below the lowest energy that is counted, as in the 2s bands of N, O and F, is left out, so its count can be short.", "Energies are from the Fermi level, and states are counted down to −12 eV, or −17 for Ba 5p. A shell may have gaps between its marks, so its centre is a mean and needn't be a level. Weight in a distant band can pull a mark far out, and the centre too.", "Densities of states are of both spins, and are converged to about 5%, except beside narrow peaks and in dips. Those at the Fermi level are averaged over about 0.1 eV, so beside a steep edge they take in its tail.", "The rest of the states lies in shells that aren't named, such as most elements' outer s, or in no orbital, as between the atoms. Most metals' empty p shells aren't projected on, so their neighbours' counts and shares take in part of that weight.", "The empty d shell of Ba is projected on for the shares, and not for the counts.", "The d shell of Ba is wide enough to take in part of the neighbours' states, so its weight at the Fermi level can be too high.", "These states are calculated without spin–orbit coupling, which would split Ba 5p.", "The remaining notes are on the crystal's structure and ground state.", "Without a U, r²SCAN can turn an insulating oxide or halide with moments into a metal.", "r²SCAN can give a metal moments that are too large, or that the real one lacks, and can choose the wrong order."], "caution": "The crystal's structure or ground state is in some doubt; see the notes after the results.", "values": {"filled_shells": {"Ba 5p": {"electrons_per_atom": 5.9, "centre_eV": -13.79, "lower_mark_eV": -13.9, "upper_mark_eV": -12.9}, "Nb 4d": {"electrons_per_atom": 2.5, "centre_eV": -6.74, "lower_mark_eV": -8.2, "upper_mark_eV": -3.3}, "O 2p": {"electrons_per_atom": 4.9, "centre_eV": -5.62, "lower_mark_eV": -7.8, "upper_mark_eV": -4.0}}, "states_at_the_fermi_level_per_eV_per_atom": 0.12, "mean_states_per_eV_per_atom_in_ranges_from_the_fermi_level": {"−1.5 to 0 eV": 0.035, "−0.3 to 0 eV": 0.086, "0 to 0.3 eV": 0.39, "0 to 1.5 eV": 0.57}, "shares_at_the_fermi_level_percent": {"Nb 4d": 86, "O 2p": 11, "the rest": 3}, "states_at_the_fermi_level_per_eV_per_atom_of_its_element": {"Ba 5d": 0.009, "Nb 4d": 0.39, "O 2p": 0.019}}, "structure": {"cell": {"a": 5.693, "b": 10.853, "c": 16.65}, "sites": [["Ba", "4d", 0.22, 0.1698, 0.25], ["Nb", "4c", 0.3222, 0.25, 0], ["Nb", "8e", 0.173, 0.5606, 0.0772], ["Nb", "8e", 0.3322, 0.6351, 0.636], ["O", "4d", 0.3753, 0.8369, 0.25], ["O", "8e", 0.0844, 0.5172, 0.6432], ["O", "8e", 0.1241, 0.7144, 0.1278], ["O", "8e", 0.1309, 0.1053, 0.5044], ["O", "8e", 0.3603, 0.626, 0.5119], ["O", "8e", 0.3988, 0.2482, 0.1121], ["O", "8e", 0.4187, 0.0011, 0.6374]], "relaxed_in": "r²SCAN", "starting_structure": "a guess, made by putting other elements into another crystal's structure, and relaxing or resizing it with learned potentials"}, "ground_state": {"method": "r²SCAN", "program": "our DFT code", "energy_above_hull_meV_per_atom": 2, "magnetic_order": "ferromagnetic", "kind_of_order_is_decided_in_this_method": false}, "notes_on_the_results": {"notes": ["Within 1.5 eV of the Fermi level the density of states, per eV and atom and averaged over about 0.1 eV, is highest (0.78) at +1.40 eV. Unaveraged, it is under 0.002, as in a gap or a very light band, from about −3.43 to −0.48 eV.", "The remaining notes are on the crystal's structure and ground state.", "The magnetic order is undecided, since a rougher run with opposed spins, which are slight within the atomic spheres, ended near or below parallel spins and wasn't followed up."]}, "run_times": {"this_property": ["Our DFT code, r²SCAN single point with density of states, 2 runs (76 atoms, 72 k-points, 288-point k-mesh for the density of states, spin-polarised): 20 to 23 min each on 16 vCPUs (AMD EPYC).", "Of these, the runs added for the analysis of the shells (methods run: r²SCAN) used 6.1 vCPU-hours.", "Of these, the runs added for the analysis of the Fermi level (methods run: r²SCAN) used 5.3 vCPU-hours.", "A calculation may also rest on runs that weren't added for it."]}}